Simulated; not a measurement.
{"series": "OH replaced by X (1.7 per nm²), on amorphous HfO₂ with 6.7 OH per nm²", "what_changes": "the halogen X", "about": "These values are gathered from the members' own records, and the series may have further members that aren't given here. A pair of members is compared in the methods that have both. The methods disagree on it if two put it in opposite orders, each by more than any stated margin, and it's otherwise too close to tell if one is within that margin. Signs are counted likewise. A percentage is null where the mean size is within the margin. Agreement between methods doesn't show that they're right.", "quantities": [{"quantity": "the mean energy of OH(surface) + HX(g) → X(surface) + H₂O(g), in eV", "methods_and_checks": ["r²SCAN+rVV10, on the lowest structures that a search on learned potentials and DFT's relaxations found. A mean or a change counts from the starting surface. RPBE, rev-vdW-DF2 and HSE06 are single points on the r²SCAN+rVV10 structures and lattice, and of those only rev-vdW-DF2 has dispersion. The cell keeps the untreated lattice, so a modified layer can be strained. Energies have no zero-point, thermal or spin–orbit terms, and none is a barrier. These values haven't been checked against measurements."], "members": [{"member": "F", "note": "The added atoms lie on the surface, and break none of its back bonds.", "r²SCAN+rVV10": -0.62, "RPBE": -0.69, "rev-vdW-DF2": -0.59, "HSE06": -0.65}, {"member": "Cl", "note": "Back bonds broken in the cell, besides those of the atoms that were exchanged: 1. Added atoms that lie beneath a neighbour: 0. New bonds among the surface's own atoms: 2 Hf–O.", "r²SCAN+rVV10": -0.54, "RPBE": -0.51, "rev-vdW-DF2": -0.49, "HSE06": -0.51}, {"member": "Br", "note": "Back bonds broken in the cell, besides those of the atoms that were exchanged: 1. Added atoms that lie beneath a neighbour: 0. New bonds among the surface's own atoms: 2 Hf–O.", "r²SCAN+rVV10": -0.62, "RPBE": -0.56, "rev-vdW-DF2": -0.54, "HSE06": -0.59}], "agreement": {"margin": 0.03, "all methods": {"on_each_member's_sign": {"agree": 3, "disagree": 0}, "on_each_pair's_order": {"agree": 2, "disagree": 0, "too_close_to_tell": 1}}, "RPBE against r²SCAN+rVV10": {"on_each_member's_sign": {"agree": 3, "disagree": 0}, "on_each_pair's_order": {"agree": 2, "disagree": 0, "too_close_to_tell": 1}, "mean_difference": 0.00667, "mean_absolute_difference_as_percent_of_the_mean_size": 9.0, "mean_absolute_difference_in_changes_between_members_as_percent_of_their_mean_size": 162.5}, "rev-vdW-DF2 against r²SCAN+rVV10": {"on_each_member's_sign": {"agree": 3, "disagree": 0}, "on_each_pair's_order": {"agree": 2, "disagree": 0, "too_close_to_tell": 1}, "mean_difference": 0.0533, "mean_absolute_difference_as_percent_of_the_mean_size": 9.0, "mean_absolute_difference_in_changes_between_members_as_percent_of_their_mean_size": 62.5}, "HSE06 against r²SCAN+rVV10": {"on_each_member's_sign": {"agree": 3, "disagree": 0}, "on_each_pair's_order": {"agree": 2, "disagree": 0, "too_close_to_tell": 1}, "mean_difference": 0.01, "mean_absolute_difference_as_percent_of_the_mean_size": 5.1, "mean_absolute_difference_in_changes_between_members_as_percent_of_their_mean_size": 75.0}}}, {"quantity": "the rise of the vacuum level over the slab's inside, in eV", "methods_and_checks": [{"for": ["F"], "about": "r²SCAN+rVV10, on the lowest structures that a search on learned potentials and DFT's relaxations found. A mean or a change counts from the starting surface. RPBE, rev-vdW-DF2 and HSE06 are single points on the r²SCAN+rVV10 structures and lattice, and of those only rev-vdW-DF2 has dispersion. The cell keeps the untreated lattice, so a modified layer can be strained. Energies have no zero-point, thermal or spin–orbit terms, and none is a barrier. These values haven't been checked against measurements."}, {"for": ["Cl", "Br"], "about": "r²SCAN+rVV10, on the lowest structures that a search on learned potentials and DFT's relaxations found. A mean or a change counts from the starting surface. RPBE, rev-vdW-DF2 and HSE06 are single points on the r²SCAN+rVV10 structures and lattice, and of those only rev-vdW-DF2 has dispersion. The cell keeps the untreated lattice, so a modified layer can be strained. Energies have no zero-point, thermal or spin–orbit terms, and none is a barrier. These values haven't been checked against measurements. A rebuilt layer's shift of levels depends on the structure that its search ended in, which all the methods share. In 76 such layers a second search moved it by a mean 22% (0.24 eV) in r²SCAN+rVV10, and by up to 2 eV, with a change of sign. It moved 78 plain overlayers' shifts by a mean 4%, and seven of those by 0.05 to 0.5 eV."}], "members": [{"member": "F", "r²SCAN+rVV10": 0.46, "RPBE": 0.44, "rev-vdW-DF2": 0.45, "HSE06": 0.48}, {"member": "Cl", "r²SCAN+rVV10": 0.57, "RPBE": 0.57, "rev-vdW-DF2": 0.56, "HSE06": 0.58}, {"member": "Br", "r²SCAN+rVV10": 1.0, "RPBE": 0.99, "rev-vdW-DF2": 0.96, "HSE06": 0.99}], "agreement": {"margin": 0.03, "all methods": {"on_each_member's_sign": {"agree": 3, "disagree": 0}, "on_each_pair's_order": {"agree": 3, "disagree": 0}}, "RPBE against r²SCAN+rVV10": {"on_each_member's_sign": {"agree": 3, "disagree": 0}, "on_each_pair's_order": {"agree": 3, "disagree": 0}, "mean_difference": -0.01, "mean_absolute_difference_as_percent_of_the_mean_size": 1.5, "mean_absolute_difference_in_changes_between_members_as_percent_of_their_mean_size": 3.7}, "rev-vdW-DF2 against r²SCAN+rVV10": {"on_each_member's_sign": {"agree": 3, "disagree": 0}, "on_each_pair's_order": {"agree": 3, "disagree": 0}, "mean_difference": -0.02, "mean_absolute_difference_as_percent_of_the_mean_size": 3.0, "mean_absolute_difference_in_changes_between_members_as_percent_of_their_mean_size": 5.6}, "HSE06 against r²SCAN+rVV10": {"on_each_member's_sign": {"agree": 3, "disagree": 0}, "on_each_pair's_order": {"agree": 3, "disagree": 0}, "mean_difference": 0.00667, "mean_absolute_difference_as_percent_of_the_mean_size": 2.0, "mean_absolute_difference_in_changes_between_members_as_percent_of_their_mean_size": 5.6}}}]}